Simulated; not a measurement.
{"material": "Ni2AuSn4", "structure_type": "space group R-3m", "space_group": "R-3m (166)", "method": "Plane-wave PAW DFT, on a perfect, fully ordered crystal. r²SCAN, PBEsol and RPBE each relaxed it at 0 K within its space group, and searched its primitive cell for a lower electronic or magnetic state. Each keeps its own lattice. The main method is r²SCAN, whose lattice and moments any further method takes, with no such search. Spin–orbit coupling is left out unless it's named. The values are thermal means at 295 K over the interpolated bands' Fermi surface, of both spins. ρλ is the resistivity times the mean free path if every state has the same path, and at equal specularity and reflection a lower one usually means that walls and grain boundaries cost less. Its mean is that of the mean conductivity. The ballistic conductance is per area of the named plane. Sheets are counted in the double-zone scheme where the space group sticks bands together. These values have no lab check of their own.", "conventional_cell_by_method": {"r²SCAN": {"a_A": 4.2382, "c_A": 26.6009}, "PBEsol": {"a_A": 4.218, "c_A": 26.4773}, "RPBE": {"a_A": 4.3368, "c_A": 27.2108}}, "primitive_cell_in_r²SCAN": {"vectors_A": [[2.1191, 1.2235, 8.867], [-2.1191, 1.2235, 8.867], [0.0, -2.4469, 8.867]], "fractional_sites": [["Ni", 0.0996, 0.0996, 0.0996], ["Ni", 0.9004, 0.9004, 0.9004], ["Au", 0.0, 0.0, 0.0], ["Sn", 0.2004, 0.2004, 0.2004], ["Sn", 0.7996, 0.7996, 0.7996], ["Sn", 0.3895, 0.3895, 0.3895], ["Sn", 0.6105, 0.6105, 0.6105]]}, "by_method": {"r²SCAN": {"rho_lambda_1e-16_ohm_m2": {"along a": 10.5, "along c": 24.1, "mean": 13.0}, "ballistic_conductance_1e15_S_m2": {"(0001)": 0.425, "(10-10)": 0.673, "(11-20)": 0.65, "(10-11)": 0.671, "mean over all planes": 0.579}, "area_of_both_spins_per_A2": 23.6, "mean_speed_1e5_m_s": 8.94, "states_per_eV_and_atom": 0.361}, "PBEsol": {"rho_lambda_1e-16_ohm_m2": {"along a": 10.1, "along c": 21.3, "mean": 12.3}, "ballistic_conductance_1e15_S_m2": {"(0001)": 0.465, "(10-10)": 0.703, "(11-20)": 0.681, "(10-11)": 0.702, "mean over all planes": 0.611}, "area_of_both_spins_per_A2": 24.9, "mean_speed_1e5_m_s": 8.4, "states_per_eV_and_atom": 0.403}, "RPBE": {"rho_lambda_1e-16_ohm_m2": {"along a": 10.9, "along c": 21.5, "mean": 13.1}, "ballistic_conductance_1e15_S_m2": {"(0001)": 0.451, "(10-10)": 0.653, "(11-20)": 0.636, "(10-11)": 0.654, "mean over all planes": 0.573}, "area_of_both_spins_per_A2": 23.4, "mean_speed_1e5_m_s": 7.81, "states_per_eV_and_atom": 0.439}, "r²SCAN with spin–orbit coupling": {"rho_lambda_1e-16_ohm_m2": {"along a": 10.7, "along c": 25.1, "mean": 13.2}, "ballistic_conductance_1e15_S_m2": {"(0001)": 0.413, "(10-10)": 0.661, "(11-20)": 0.64, "(10-11)": 0.659, "mean over all planes": 0.568}, "area_of_both_spins_per_A2": 23.2, "mean_speed_1e5_m_s": 8.76, "states_per_eV_and_atom": 0.361}, "LAK": {"rho_lambda_1e-16_ohm_m2": {"along a": 11.3, "along c": 29.4, "mean": 14.2}, "ballistic_conductance_1e15_S_m2": {"(0001)": 0.37, "(10-10)": 0.623, "(11-20)": 0.602, "(10-11)": 0.621, "mean over all planes": 0.529}, "area_of_both_spins_per_A2": 21.6, "mean_speed_1e5_m_s": 9.53, "states_per_eV_and_atom": 0.308}, "TASK": {"rho_lambda_1e-16_ohm_m2": {"along a": 10.5, "along c": 23.9, "mean": 12.9}, "ballistic_conductance_1e15_S_m2": {"(0001)": 0.429, "(10-10)": 0.674, "(11-20)": 0.651, "(10-11)": 0.672, "mean over all planes": 0.58}, "area_of_both_spins_per_A2": 23.7, "mean_speed_1e5_m_s": 9.4, "states_per_eV_and_atom": 0.343}, "HSE06": {"rho_lambda_1e-16_ohm_m2": {"along a": 10.3, "along c": 23.3, "mean": 12.7}, "ballistic_conductance_1e15_S_m2": {"(0001)": 0.434, "(10-10)": 0.687, "(11-20)": 0.663, "(10-11)": 0.686, "mean over all planes": 0.592}, "area_of_both_spins_per_A2": 24.1, "mean_speed_1e5_m_s": 10.8, "states_per_eV_and_atom": 0.303}}, "mean_rho_lambda": {"range_across_methods_as_percent_of_their_mean": 15.0, "over_copper's_in_the_same_functional": {"r²SCAN": 1.97, "PBEsol": 1.88, "RPBE": 1.89, "r²SCAN with spin–orbit coupling": 2.01, "LAK": 2.15, "TASK": 1.97, "HSE06": 1.92}}, "sheets_in_r²SCAN_at_0_K_with_at_least_1_percent_of_the_area": [{"copies": 1, "form": "open", "percent_of_the_area": 25.0, "mean_speed_1e5_m_s": 8.63}, {"copies": 1, "form": "open", "percent_of_the_area": 19.0, "mean_speed_1e5_m_s": 11.4}, {"copies": 1, "form": "open", "percent_of_the_area": 11.0, "mean_speed_1e5_m_s": 7.96}, {"copies": 2, "form": "open", "percent_of_the_area": 22.0, "mean_speed_1e5_m_s": 10.4}, {"copies": 1, "form": "open", "percent_of_the_area": 8.5, "mean_speed_1e5_m_s": 6.74}, {"copies": 1, "form": "open", "percent_of_the_area": 4.6, "mean_speed_1e5_m_s": 8.95}, {"copies": 3, "form": "closed, around electrons", "percent_of_the_area": 9.5, "mean_speed_1e5_m_s": 4.29}], "percent_of_the_projected_states_within_0.1_eV_of_the_Fermi_level_in_r²SCAN": {"Ni s": 1, "Ni p": 3, "Ni d": 32, "Au s": 3, "Au p": 1, "Au d": 4, "Sn s": 14, "Sn p": 43}, "run_times": ["r²SCAN relaxation of the crystal, with a search for lower electronic states, in the DFT code (7 atoms): 258 s on 32 vCPUs (Intel Xeon).", "PBEsol relaxation of the crystal, with a search for lower electronic states, in the DFT code (7 atoms): 136 s on 32 vCPUs (Intel Xeon).", "RPBE relaxation of the crystal, with a search for lower electronic states, in the DFT code (7 atoms): 171 s on 32 vCPUs (Intel Xeon).", "r²SCAN Fermi surface, in the DFT code (7 atoms): 77 s on 16 vCPUs (AMD EPYC 9755).", "PBEsol Fermi surface, in the DFT code (7 atoms): 37 s on 16 vCPUs (Intel Xeon Platinum 8488C).", "RPBE Fermi surface, in the DFT code (7 atoms): 31 s on 16 vCPUs (AMD EPYC).", "r²SCAN with spin–orbit coupling Fermi surface, in the DFT code (7 atoms): 98 s on 16 vCPUs (AMD EPYC).", "LAK Fermi surface, in the DFT code (7 atoms): 47 s on 16 vCPUs (Intel Xeon).", "TASK Fermi surface, in the DFT code (7 atoms): 44 s on 16 vCPUs (Intel Xeon 6975P-C).", "HSE06 Fermi surface, in the DFT code (7 atoms): 110 s on 16 vCPUs (AMD EPYC)."]}